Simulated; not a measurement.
{"property": "segregation of a dopant, solute or vacancy to a planar fault", "host": "Ir", "host_structure": "fcc", "fault": "coherent twin boundary on (1 1 1)", "guest": "interstitial O", "series": ["Interstitials at the coherent twin boundary on (1 1 1) in fcc Ir"], "definition": "A segregation energy is that of the cell with the guest at a site, less that with it at the reference, 6.1 Å from the fault's middle. A negative one means that the fault binds the guest.", "method": "r²SCAN, with plane waves and PAW, in a fixed periodic cell of 192 sites, in which the faults lie 18 Å apart and the guest 9.4 Å from its images. The learned potential PET-MAD, which knows no charge, relaxed 11 starts, in the empty spheres near the fault and far from it. r²SCAN relaxed every atom from 5 starts, among them the potential's lowest forms, keeping each start's symmetry. The plane waves faded out smoothly about a cutoff of 570 eV, with Gaussian smearing of 0.2 eV, and energies are taken to zero width. It was relaxed on 4×4×1 k-points, and its energy is on 7×7×2. The DFT code's search for lower electronic states ran on each final structure, on the coarser mesh, and included magnetic ones. PBEsol and RPBE repeated the main sites as single points on r²SCAN's structures, at 510 and 510 eV. The structures were scaled by 0.996 for PBEsol and 1.011 for RPBE, which brings the pure host to that functional's own volume. There is no spin–orbit coupling, and no vibration or temperature. Neighbours are listed out to 3.32 Å, or to 1.22 times the nearest one's distance if that is more.", "known_errors": "These segregation energies haven't been checked against measurements. Wider or longer cells, or denser k-meshes, moved the energies of ten substitutional solutes in nonmagnetic elemental metals by 0.005 eV (5%) on average, and at most by 0.02. Larger cells weren't tried in compounds. A search with three times the starts and no symmetry changed one of 13 cases drawn at random, none of them an interstitial, by over 0.01 eV. That was Ni in TiN, by 0.06, which can leave its site in several directions. A metal's expansion is an estimate, corrected by the finer mesh's stress and a guessed stiffness, and can differ by 0.05 Å from its relaxed structure's.", "segregation_energy_on_the_lowest_site_found_in_the_fault's_own_layers_eV": {"r2SCAN": -0.033, "PBEsol": -0.018, "RPBE": -0.021}, "agreement": "The methods agree on the sign. They span 0.015, or 62% of their mean size.", "sites": [{"height_ang": 0.59, "segregation_energy_eV": {"r2SCAN": 0.768}, "r2SCAN": {"neighbours_ang": "1 Ir at 1.939, 3 Ir at 1.945, 1 Ir at 2.864, 9 Ir at 3.176", "bader_charge_e": -0.94, "segregation_on_the_coarser_mesh_eV": 0.774}}, {"height_ang": -1.65, "segregation_energy_eV": {"r2SCAN": -0.033, "PBEsol": -0.018, "RPBE": -0.021}, "r2SCAN": {"neighbours_ang": "3 Ir at 1.945, 1 Ir at 1.954, 6 Ir at 3.177, 3 Ir at 3.182, 3 Ir at 3.216", "bader_charge_e": -0.95, "segregation_on_the_coarser_mesh_eV": -0.038}}, {"height_ang": -2.8, "segregation_energy_eV": {"r2SCAN": 0.075}, "r2SCAN": {"neighbours_ang": "4 Ir at 1.945, 6 Ir at 3.178, 3 Ir at 3.183, 3 Ir at 3.226", "bader_charge_e": -0.95, "segregation_on_the_coarser_mesh_eV": 0.07}}, {"height_ang": -3.85, "segregation_energy_eV": {"r2SCAN": 0.07}, "r2SCAN": {"neighbours_ang": "1 Ir at 1.940, 3 Ir at 1.948, 6 Ir at 3.168, 3 Ir at 3.184, 3 Ir at 3.230", "bader_charge_e": -0.95, "segregation_on_the_coarser_mesh_eV": 0.063}}, {"height_ang": -6.09, "role": "the reference", "stands_at_eV": 0.0, "r2SCAN": {"neighbours_ang": "4 Ir at 1.945, 9 Ir at 3.183, 3 Ir at 3.212", "bader_charge_e": -0.95}}], "relaxation_volume_at_the_reference_from_the_cell's_pressure_r2SCAN_ang3": 11.4, "clean_fault_r2SCAN": {"energy_mJ_per_m2": 203, "expansion_along_the_normal_ang": 0.0, "volume_for_each_site_ang3": 14.22}, "perfect_crystal_r2SCAN": {"space_group": "Fm-3m (225)", "unstrained_cell_to_which_the_indices_refer": {"a_ang": 3.845, "b_ang": 3.845, "c_ang": 3.845, "alpha": 90.0, "beta": 90.0, "gamma": 90.0}, "bulk_modulus_at_fixed_shape_and_sites_GPa": 377}, "structures_r2SCAN": {"about": "The atoms are those nearest the guest, in Å from it, with z along the fault's normal.", "cell_ang": [[8.157, -4.709, 0.0], [0.0, 9.419, 0.0], [0.0, 0.0, 35.528]], "at_a_height_of_-1.65_ang": ["O 0.000 0.000 0.000", "Ir -1.581 -0.913 -0.672", "Ir 0.000 1.825 -0.672", "Ir 1.581 -0.913 -0.672", "Ir 0.000 0.000 1.954", "Ir 1.351 2.349 1.659", "Ir 2.709 -0.004 1.659", "Ir -1.358 -2.344 1.659", "Ir 1.358 -2.344 1.659", "Ir -2.709 -0.004 1.659", "Ir -1.351 2.349 1.659", "Ir 2.708 1.563 -0.590", "Ir 0.000 -3.127 -0.590", "Ir -2.708 1.563 -0.590", "Ir 1.359 0.785 -2.807", "Ir 0.000 -1.569 -2.807", "Ir -1.359 0.785 -2.807", "Ir -1.381 3.969 -0.594", "Ir 2.747 -3.180 -0.594", "Ir -1.391 -0.803 3.954", "Ir 0.000 1.606 3.954", "Ir 1.391 -0.803 3.954", "Ir -2.749 -1.587 -2.855", "Ir 2.749 -1.587 -2.855", "Ir 0.000 3.174 -2.855", "Ir 4.070 2.350 1.657", "Ir 0.000 -4.700 1.657", "Ir -4.070 2.350 1.657", "Ir 2.718 1.569 3.893", "Ir 0.000 -3.138 3.893"], "at_the_reference": ["O 0.000 0.000 0.000", "Ir -1.582 -0.914 -0.666", "Ir 0.000 1.827 -0.666", "Ir 1.582 -0.914 -0.666", "Ir 0.000 0.000 1.946", "Ir 2.710 1.565 -0.576", "Ir 0.000 -3.130 -0.576", "Ir -2.710 1.565 -0.576", "Ir 1.353 2.353 1.666", "Ir 2.714 -0.005 1.666", "Ir -1.361 -2.348 1.666", "Ir 1.361 -2.348 1.666", "Ir -2.714 -0.005 1.666", "Ir -1.353 2.353 1.666", "Ir -1.359 0.785 -2.803", "Ir 0.000 -1.569 -2.803", "Ir 1.359 0.785 -2.803", "Ir -1.382 3.967 -0.576", "Ir 2.745 -3.181 -0.576", "Ir -1.393 0.804 3.937", "Ir 0.000 -1.608 3.937", "Ir 1.393 0.804 3.937", "Ir -2.747 -1.586 -2.854", "Ir 2.747 -1.586 -2.854", "Ir 0.000 3.172 -2.854", "Ir 4.070 2.350 1.662", "Ir 0.000 -4.699 1.662", "Ir -4.070 2.350 1.662", "Ir -2.724 -1.573 3.876", "Ir 2.724 -1.573 3.876"]}, "run_times": ["r²SCAN relaxation of the perfect crystal, in the DFT code (1 atoms): 14 s on 8 vCPUs (AMD EPYC).", "r²SCAN relaxation of a fault, with single points of it and of the perfect crystal, in the DFT code, in which at least one calculation stopped for want of memory (16 atoms): 831 s on 16 vCPUs (AMD EPYC).", "a search of a guest's sites and forms on the learned potential PET-MAD (192 atoms): 105 s on 16 vCPUs (AMD EPYC).", "r²SCAN runs of the wide cell without a guest, in the DFT code (192 atoms): 106 s on 16 vCPUs (AMD EPYC).", "r²SCAN runs of the wide cell without a guest, in the DFT code (192 atoms): 569 s on 32 vCPUs (AMD EPYC).", "r²SCAN relaxation and single point of a guest at one site, in the DFT code, 5 runs (193 atoms): 2,020 to 3,336 s each on 32 vCPUs (AMD EPYC).", "PBEsol search for the perfect crystal's volume, in the DFT code (1 atoms): 5 s on 8 vCPUs (AMD EPYC).", "PBEsol single points on r²SCAN's structures, in the DFT code, 2 runs (193 atoms): 1,791 to 3,824 s each on 32 vCPUs (AMD EPYC, Intel Xeon).", "RPBE search for the perfect crystal's volume, in the DFT code (1 atoms): 4 s on 8 vCPUs (AMD EPYC).", "RPBE single points on r²SCAN's structures, in the DFT code, 2 runs (193 atoms): 1,083 to 3,085 s each on 32 vCPUs (AMD EPYC, Intel Xeon)."]}